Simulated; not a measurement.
{"formula": "CuFeSe4", "space_group": "P2_1/c", "property": "plasma frequency and Fermi velocity", "method": {"name": "r²SCAN", "program": "The DFT code and BoltzTraP2 26.3.1", "known_error": "In our tests on 28 metals, its plasma frequencies missed the measured ones by 13% in the median and were mostly too high, most of all in the magnets Fe and FeSn, at 1.7 and 2.6 times the measured."}, "notes": ["BoltzTraP2 interpolated the bands from 1211 irreducible k-points. The sums over the Fermi surface are at 300 K, without spin–orbit coupling. The plasma frequency is Drude's, unscreened. All electrons are taken to have one mean free path λ, which isn't calculated. Correlations that make electrons heavier are left out.", "These are the figures of the magnetic order that is given, and can change much with that order.", "The remaining notes are on the crystal's structure and ground state.", "Without a U, r²SCAN can turn an insulating sulfide or selenide with moments into a metal, as r²SCAN did GaV₄S₈ in our tests, though most such metals had no gap in HSE06 either.", "r²SCAN can give a metal moments that are too large, or that the real one lacks, and can choose the wrong order."], "values": {"plasma_frequency_eV": 2.3, "rms_fermi_velocity_1e5_m_per_s": 2.85, "resistivity_times_mean_free_path_1e-16_ohm_m2": 29.1, "lowest_plasma_frequency_eV": 2.09, "highest_plasma_frequency_eV": 2.43, "resistivity_times_mean_free_path_along_best_axis_1e-16_ohm_m2": 26.1, "resistivity_times_mean_free_path_along_worst_axis_1e-16_ohm_m2": 32.1}, "structure": {"cell": {"a": 6.18, "b": 6.101, "c": 6.124, "beta": 90.17}, "sites": [["Cu", "2a", 0, 0, 0], ["Fe", "2d", 0.5, 0, 0.5], ["Se", "4e", 0.1117, 0.1106, 0.3891], ["Se", "4e", 0.3965, 0.6194, 0.383]], "relaxed_in": "r²SCAN", "starting_structure": "a guess, made by putting other elements into another crystal's structure, and relaxing or resizing it with learned potentials"}, "ground_state": {"method": "r²SCAN", "program": "dft", "energy_above_hull_meV_per_atom": 52, "magnetic_order": "antiferromagnetic"}, "notes_on_the_results": {"notes": ["The plasma frequency is 2.43 eV at 18° from the normal to the ab plane, 2.37 along b and 2.09 at 18° from a, with a root mean square of 2.30. On their own k-mesh, these sums have 0.48 states per eV and atom at the Fermi level.", "The resistivity times λ is 26.1 × 10⁻¹⁶ Ω m² at 10° from the normal to the ab plane, 29.6 along b and 32.1 at 10° from a, with a harmonic mean of 29.1."]}, "run_times": {"this_property": ["r²SCAN single point with band energies, 6 runs (12 atoms, 392 k-points, spin-polarised): from 66 s (bands at 450 k-points) to 89 s (bands at 605 k-points) on 16 vCPUs, summing to 7.7 min.", "BoltzTraP2, band interpolation and Boltzmann transport, 3 runs (12 atoms, 10 bands): from 4 s (162 irreducible k-points) to 9 s (1,211 irreducible k-points) on 4 vCPUs (AMD EPYC), summing to 18 s.", "Together these used 2.1 vCPU-hours."]}}